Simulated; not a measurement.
{"reaction": "Rh(hfac)(CO)2 + H2O2 → Rh(OOH)(CO)2 + Hhfac", "what": "Protolysis in the gas: the OOH of H2O2 takes the place of hfac on Rh, and that leaves with its H.", "abbreviations": {"Hhfac": "hexafluoroacetylacetone (enol), C5H2O2F6", "hfac": "hexafluoroacetylacetonate, C5HO2F6"}, "about": "One reaction of two uncharged molecules in the gas. The first is a precursor for atomic layer or chemical vapour deposition, a fragment of one or the product of its earlier exchanges, and the other a co-reactant, etchant, by-product or radical that it may meet. Such reactions run where doses overlap, and are only analogues of those on a surface. The reaction was listed by rule, so the same pair may react faster in another way, and its molecules may never have been made. Each is taken as a monomer, though some, such as BH3 and many of Al's, dimerise. Formulas show which atoms are joined, and no multiple bonds.", "method": {"program": "PySCF 2.15.1, in Gaussian basis sets with density fitting. Elements beyond Kr have scalar-relativistic core potentials, and lighter ones no relativity.", "search": "The learned potential OrbMol-v2 searched each molecule's shapes, conformers and spins. It sought the path from random guesses with the bonds half made, and by drawing the free molecules together, and followed each saddle down on both sides. Isomers of one complex are taken to interconvert freely.", "structures": "The lowest few forms of each molecule and the lowest path's saddles were relaxed in ωB97X-D3(BJ), in def2-TZVP with def2-SVP on C and H. So were that path's intermediates, and the reactants' complex and the deepest one where the potential binds them by over 34 kJ/mol, in one whole spin. That functional also gave the harmonic vibrations (by finite differences), the dipoles, the Mayer bond orders and the Hirshfeld charges, whose free atoms are spherical, spin-restricted Hartree–Fock ones.", "energies": "Single points on those structures in def2-TZVPD, with no counterpoise correction. ωB97M-V is the main method, and each molecule has the spin that is lowest in it. Open shells are unrestricted, and so is a singlet saddle, pair's complex or molecule with a partly filled d shell, where ωB97X-D3(BJ) finds that lower. Those states were tested for stability only in that functional, from which the others start. The d⁰ molecules of Cr, Ru and Os were tested too, unless a doubt says otherwise, but are taken as open shells only where all four functionals prefer that by 8 kJ/mol or more, since exact exchange favours it. Other singlet molecules are restricted and untested. r²SCAN has no exact exchange, and usually puts barriers too low. Spin–orbit coupling is left out, but for the levels of free O, OH and halogen atoms, which are from separate first-order PBE0 runs in our DFT code.", "thermal_terms": "Ideal gases at 1 bar, of rigid rotors with unscaled harmonic vibrations, each in one conformer. The entropy of modes under about 100 cm⁻¹ is damped by Grimme's formula. All the methods share these terms.", "rates": "Transition-state theory from the free reactants over each saddle, with Eckart's tunnelling. That is in series with their meeting, as hard spheres 5 Å across, and with the products' parting, by detailed balance with such a meeting (or for a single product, with its falling apart at kT/h). They're forward rates, in the limit of high pressure, with any complex in a steady state. An error of 10 kJ/mol changes one eightfold at 300 °C. The shared entropies' error can be tenfold too, and isn't in the spread."}, "known_errors": ["Against measurements on small molecules, ωB97M-V missed three of our five marks. Its reaction enthalpies are off by 7 kJ/mol on average (8%) in 27 cases with no transition metal, which passed, and by 20 (24%) in 14 with one, which missed. Its 16 rates of abstraction are off threefold on average, which passed. Its 12 other rates are off twentyfold, and their changes between like cases by 106%, which missed. The worst are its only two of transition metals: Ti(NMe2)4 with NH3 is ten million times too slow, for no known reason, and Fe(CO)4 with H2, which changes spin, 20,000 times too fast. Its 20 activation energies are off by 7 kJ/mol (42%), which missed. In that order CCSD(T), which lacks that Ti case, is off by 6%, 16%, elevenfold, eightfold and 21%. Four more cases have no calculated rate. Nearly all the rates are of silanes and germanes, and none is of Mo, W, Ru, Rh or Ir, nor of an exchange between centres, a silylation, an addition to an oxo or a transfer of O.", "In 47 random cases with a rate, most of them small, a separate search from other random starts gave one over ten times higher in 1 (2%), by 300,000 times, and over ten times lower in 2.", "DFT refines only the potential's lowest saddle for a stage, unless that fails. "], "molecules": {"Rh(hfac)(CO)2": {"spin": "singlet", "reacting_bonds": ["Rh–O 2.05 Å, order 0.37; summed over that group's 2 donor atoms, 0.74"], "charges_e": ["Rh +0.25"], "dipole_D": 1.22, "symmetry_number": 2}, "H2O2": {"spin": "singlet", "reacting_bonds": ["H–O 0.97 Å, order 0.98"], "dipole_D": 1.85, "symmetry_number": 2}, "Rh(OOH)(CO)2": {"spin": "singlet", "reacting_bonds": ["Rh–O 1.97 Å, order 0.54; summed over that group's 2 donor atoms, 0.87"], "charges_e": ["Rh +0.22"], "dipole_D": 2.19, "symmetry_number": 1}, "Hhfac": {"spin": "singlet", "reacting_bonds": ["H–O 0.99 Å, order 0.88"], "dipole_D": 0.63, "symmetry_number": 1}}, "reaction_enthalpy_at_298_K_kJ_mol": {"ωB97M-V": 103.1, "PW6B95-D3(BJ)": 98.6, "PBE0-D3(BJ)": 96.6, "r²SCAN-D4": 86.7, "range": "16.4 kJ/mol, 17% of their mean size", "signs": "agree"}, "of_which_zero_point_kJ_mol": 3.0, "reaction_entropy_at_298_K_J_mol_K": 31.6, "ωB97M-V_reaction_free_energy_at_1_bar_kJ_mol": {"100 °C": 90.8, "200 °C": 86.9, "300 °C": 82.9, "400 °C": 78.9}, "paths": [{"whole_spin": "singlet", "tries": 232, "path": "The lowest that one search found. A lower one may exist.", "another_search": "Those tries were in two searches, and the other's path is 4.5 powers of ten slower at 300 °C in ωB97M-V.", "stages": [{"no_barrier": "On the potential the free products can fall together into the reactants' complex with no barrier. ωB97X-D3(BJ) single points at 20 places on that approach, from +2 to -87 kJ/mol over those molecules in their lowest spins, show none over 4 kJ/mol, though one between two of them wouldn't show, and that functional and basis tend to bind more than ωB97M-V does."}], "lowest_complexes_found": [{"what": "the products' complex", "enthalpy_over_the_free_reactants_at_298_K_kJ_mol": {"ωB97M-V": 60.3, "PW6B95-D3(BJ)": 59.8, "PBE0-D3(BJ)": 57.2, "r²SCAN-D4": 44.2, "range": "16.1 kJ/mol, 29% of their mean size", "signs": "agree"}, "entropy_at_298_K_J_mol_K": -155.2, "parting": ["Rh–O 3.29 Å, order 0.02", "H–O 1.68 Å, order 0.13"], "forming": ["Rh–O 1.99 Å, order 0.49; summed over that group's 2 donor atoms, 0.84", "H–O 1.00 Å, order 0.84"], "charge_on_the_first_reactants_atoms_e": 0.02}]}], "rates": {"caution": "Some of these results are doubtful; see the notes after them.", "no_saddle": "The methods enter only by the reaction's free energy, so their agreement says nothing of the rate's error.", "°C": [100, 200, 300, 400], "log10_rate_constant_cm3_per_molecule_and_s": {"ωB97M-V": [-22.4, -19.2, -17.1, -15.6], "PW6B95-D3(BJ)": [-21.7, -18.7, -16.7, -15.3], "PBE0-D3(BJ)": [-21.5, -18.5, -16.5, -15.1], "r²SCAN-D4": [-20.1, -17.4, -15.6, -14.4], "range": [2.3, 1.8, 1.5, 1.2]}, "ωB97M-V_log10_chance_per_collision": [-13.0, -9.8, -7.8, -6.4], "ωB97M-V_limited_at_300_°C_by": "the products' parting, so this is only a ceiling, and the need to line up can make the real rate far lower", "notes_on_the_results": {"caution": ["The other search's path has a saddle, whose enthalpy in ωB97M-V is +72 kJ/mol over the free reactants, and gives a log10 rate constant of -21.7 at 300 °C. The path here may go through as narrow a pass, whose entropy its ceiling leaves out, so the real rate may be as low as that."]}}, "doubts": ["Some of these results are doubtful; see the notes after them."], "notes_on_the_results": {"doubts": ["The other search's path has a saddle, whose enthalpy in ωB97M-V is +72 kJ/mol over the free reactants, and gives a log10 rate constant of -21.7 at 300 °C. The path here may go through as narrow a pass, whose entropy its ceiling leaves out, so the real rate may be as low as that."]}, "run_times": ["search over shapes, conformers and spins, with the learned potential OrbMol-v2, 4 runs (4 to 19 atoms): 14 to 76 s each on 4 vCPUs (AMD EPYC, Intel Xeon).", "ωB97X-D3(BJ) relaxations and vibrations, and single points in four functionals, in PySCF (19 atoms): 2,607 s on 32 vCPUs (Intel Xeon).", "ωB97X-D3(BJ) relaxations and vibrations, and single points in four functionals, in PySCF (4 atoms): 23 s on 4 vCPUs (AMD EPYC).", "ωB97X-D3(BJ) relaxations and vibrations, and single points in four functionals, in PySCF, 2 runs (8 to 15 atoms): 933 to 2,704 s each on 16 vCPUs (AMD EPYC, Intel Xeon).", "search for a reaction's path, with the learned potential OrbMol-v2, 3 runs (23 atoms): 760 to 1,263 s each on 16 vCPUs (AMD EPYC).", "ωB97X-D3(BJ) saddle search and vibrations, and single points in four functionals, in PySCF (23 atoms): 6,130 s on 32 vCPUs (AMD EPYC).", "ωB97X-D3(BJ) relaxation of a complex, its vibrations, and single points in four functionals, in PySCF, 2 runs (23 atoms): 5,892 to 12,363 s each on 32 vCPUs (AMD EPYC).", "ωB97X-D3(BJ) single points along a path, in PySCF (23 atoms): 4,527 s on 32 vCPUs (AMD EPYC)."]}